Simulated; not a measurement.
{"material": "P-3m1 CaMg₂As₂(0001) on Fm-3m ScN(100)", "family": "junctions of semiconductors and insulators", "design": {"substrate": "ScN", "film": "CaMg2As2", "fit": 1}, "method": "One abrupt interface between two stoichiometric slabs in vacuum, at 0 K, with the film strained to the substrate. Indices are on the axes of each space group's standard setting. Each crystal was relaxed beforehand in r²SCAN+rVV10 in VASP. The learned potential PET-MAD ranked its faces and endings, and with D3 chose the arrangement, and but for magnetic metals and some other magnets set the film's thinning and inner displacements and each slab's far face, which DFT holds as they are. r²SCAN+rVV10 in our DFT code (PAW, 480 eV, dipole correction) relaxed up to 6 Å on each side of the interface, and the same atoms of each slab alone, for up to three pairs of endings. The values are those of the pair with the highest work of separation less the cost of its two cuts, which is the potential's less what the bare slabs gain in DFT. Band edges are those of the unstrained bulk crystals in HSE06, plus any spin–orbit shift from r²SCAN in VASP, lined up by the atoms' potentials in each slab's middle, and followed to the interface along any field there.", "check_against_measurements": {"summary": "The valence offsets were compared with published measurements on 103 pairs, whatever face was measured, and the conduction offsets on 40, many of them derived from measured gaps. They were 0.91 and 0.93 eV off (root mean square). Half of the valence offsets were within 0.38 eV, but 19 missed by over 1 eV, and the worst by 3.9 eV. Sorted afterwards, those with a face that is said to be made neutral by a partly filled plane, or with a warning of a field, did no better than predicting no change, and those with a gap of over 6 eV were about 1.2 eV off. The work and the dipole are unchecked. About a fifth of the library was added after this comparison: most of its magnets, ordered alloys and semimetals, every crystal of over 24 atoms, and those with Pr, Nd or a noble gas.", "properties": {"valence offset": {"bar": "missed, with a mean error in a change of 0.92 eV, against a bar of 0.35 and 1.76 for predicting no change", "least_change_taken_as_resolved": "0.95 eV"}, "conduction offset": {"bar": "missed, with a mean error in a change of 0.70 eV, against a bar of 0.35 and 1.42 for predicting no change", "least_change_taken_as_resolved": "0.95 eV"}}}, "known_limit": "Our DFT code often warns that a k-mesh, which is shifted off Γ, lacks the crystal's symmetry. For 107 bulk crystals with that warning, the HSE06 gaps were within 0.1 eV of VASP's. Its effect on the slabs is untested.", "warnings": ["Nothing tests how far the two crystals would react in time, or whether this interface could be grown. Other faces, endings or oxygen contents can give very different values."], "substrate": {"formula": "ScN", "space_group": "Fm-3m", "lattice_lengths_A": [4.503, 4.503, 4.503], "face": "(100)", "cells_in_the_ending": 1, "outer_planes_before_relaxing": "ScN, ScN at 2.3 Å", "on_the_relaxed_bare_face": "each element's outermost atom lies at a depth of 0.0 Å for N and 0.0 Å for Sc", "hse06_gap_eV": 0.92, "r2scan_rvv10_gap_without_spin_orbit_coupling_eV": 0.32, "spin_orbit_coupling_included": false, "bare_ionisation_energy_eV": 4.22, "bare_electron_affinity_eV": 3.3}, "film": {"formula": "CaMg2As2", "space_group": "P-3m1", "lattice_lengths_A": [4.335, 4.335, 7.099], "face": "(0001)", "cells_in_the_ending": 1, "outer_planes_before_relaxing": "Mg, As at 0.8 Å, Ca at 2.6 Å", "on_the_relaxed_bare_face": "each element's outermost atom lies at a depth of 0.0 Å for Mg, 0.6 Å for As and 2.4 Å for Ca", "note": "The lattice lengths are the unstrained crystal's, and the bare levels the strained film's.", "hse06_gap_eV": 1.84, "r2scan_rvv10_gap_without_spin_orbit_coupling_eV": 1.64, "spin_orbit_coupling_included": true, "bare_ionisation_energy_eV": 4.16, "bare_electron_affinity_eV": 2.32}, "fit": "3 cells of CaMg₂As₂(0001) on 5 of ScN(100), with [11-20] along [001], in 50.7 Å² and 145 atoms; the film is strained by +3.9% and −0.1% in the plane and −1.0% along its normal", "values": {"valence_offset_eV": 0.48, "conduction_offset_eV": 1.4, "work_of_separation_J_per_m2": 0.79, "shortest_distance_across_A": 2.2, "interface_dipole_eV": 0.42, "alignment": "staggered (type II), with the lower conduction edge in ScN and the higher valence edge in CaMg₂As₂"}, "standard_errors": {}, "definitions": {"valence_offset_eV": "The film's valence edge less the substrate's.", "conduction_offset_eV": "The film's conduction edge less the substrate's.", "work_of_separation_J_per_m2": "The energy to part the interface into two relaxed slabs, with the film still strained.", "shortest_distance_across_A": "The shortest distance between an atom of the substrate and one of the film.", "interface_dipole_eV": "How far joining raises the film's levels against the substrate's, from where a common vacuum level puts them."}, "search": ["the learned potential PET-MAD, with D3's dispersion, relaxed 32 placings, and has a work of separation of 1.00 J/m² for this one", "ScN ends, before relaxing and in one cell of its face, in ScN, ScN at 2.3 Å", "CaMg₂As₂ ends, before relaxing and in one cell of its face, in Mg, As at 0.8 Å, Ca at 2.6 Å"], "other_endings": [], "bonding": "shortest distance across 2.20 Å (Mg–N, the film's atom first); contacts within 1.17 times their covalent radii and 0.7 Å of both atoms' shortest: Mg–N 3.9 per nm² at 2.20–2.21 Å, As–Sc 3.9 per nm² at 3.17–3.26 Å, Mg–Sc 2.0 per nm² at 3.20 Å", "structure": {"cell_A": [[3.184, 3.184, 0.0], [-9.553, 6.369, 0.0], [0.0, 0.0, 56.0]], "symbols": "Sc N Sc N Sc N Sc N Sc N Sc N Sc N Sc N Sc N Sc N Sc N Sc N Sc N Sc N Sc N Sc N Sc N Sc N Sc N Sc N Sc N Sc N Sc N Sc N Sc N Sc N Sc N Sc N Sc N Sc N Sc N Sc N Sc N Sc N Sc N Sc N Sc N Sc N Sc N Sc N Sc N Sc N Sc N Sc N Sc N Sc N Sc N Sc N Sc N Sc N Mg As Ca As Mg Mg As Ca As Mg Mg As Ca As Mg Mg As Ca As Mg Mg As Ca As Mg Mg As Ca As Mg Mg As Ca As Mg Mg As Ca As Mg Mg As Ca As Mg", "substrate_atoms": 100, "positions_from_the_learned_potential_A": [[-4.78, 7.96, 7.31], [-6.37, 6.37, 7.28], [-6.37, 6.37, 9.48], [-4.78, 7.96, 9.47], [-4.78, 7.96, 11.7], [-6.37, 6.37, 11.7], [-6.37, 6.37, 13.95], [-4.78, 7.96, 13.95], [-4.78, 7.96, 16.2], [-6.37, 6.37, 16.2], [-6.37, 6.37, 18.46], [-4.78, 7.96, 18.46], [-4.78, 7.96, 20.71], [-6.37, 6.37, 20.71], [-6.35, 6.35, 22.93], [-4.76, 7.95, 22.96], [-4.76, 7.95, 25.2], [-6.35, 6.35, 25.25], [-6.47, 6.47, 27.42], [-4.85, 8.04, 27.54], [-1.59, 4.78, 7.31], [-3.18, 3.18, 7.28], [-3.18, 3.18, 9.48], [-1.59, 4.78, 9.47], [-1.59, 4.78, 11.7], [-3.18, 3.18, 11.7], [-3.18, 3.18, 13.95], [-1.59, 4.78, 13.95], [-1.59, 4.78, 16.2], [-3.18, 3.18, 16.2], [-3.18, 3.18, 18.46], [-1.59, 4.78, 18.46], [-1.59, 4.78, 20.71], [-3.18, 3.18, 20.71], [-3.2, 3.2, 22.92], [-1.61, 4.79, 22.92], [-1.61, 4.8, 25.15], [-3.2, 3.2, 25.16], [-3.08, 3.08, 27.37], [-1.56, 4.75, 27.31], [-4.78, 4.78, 7.31], [-3.18, 6.37, 7.28], [-3.18, 6.37, 9.48], [-4.78, 4.78, 9.47], [-4.78, 4.78, 11.7], [-3.18, 6.37, 11.7], [-3.18, 6.37, 13.95], [-4.78, 4.78, 13.95], [-4.78, 4.78, 16.2], [-3.18, 6.37, 16.2], [-3.18, 6.37, 18.46], [-4.78, 4.78, 18.46], [-4.78, 4.78, 20.71], [-3.18, 6.37, 20.71], [-3.19, 6.37, 22.94], [-4.78, 4.78, 22.97], [-4.77, 4.77, 25.24], [-3.2, 6.38, 25.26], [-3.12, 6.31, 27.5], [-4.71, 4.71, 27.58], [-7.96, 7.96, 7.31], [-6.37, 9.55, 7.28], [-9.55, 6.37, 9.48], [1.59, 1.59, 9.47], [1.59, 1.59, 11.7], [0.0, 0.0, 11.7], [0.0, 0.0, 13.95], [1.59, 1.59, 13.95], [1.59, 1.59, 16.2], [0.0, 0.0, 16.2], [0.0, 0.0, 18.46], [-7.96, 7.96, 18.46], [1.59, 1.59, 20.71], [-9.55, 6.37, 20.71], [-6.36, 9.54, 22.91], [-7.95, 7.95, 22.9], [-7.95, 7.95, 25.1], [-6.35, 9.54, 25.12], [-0.07, 0.07, 27.26], [1.55, 1.63, 27.21], [-1.59, 1.59, 7.31], [0.0, 3.18, 7.28], [0.0, 3.18, 9.48], [-1.59, 1.59, 9.47], [-1.59, 1.59, 11.7], [-0.0, 3.18, 11.7], [0.0, 3.18, 13.95], [-1.59, 1.59, 13.95], [-1.59, 1.59, 16.2], [0.0, 3.18, 16.2], [0.0, 3.18, 18.46], [-1.59, 1.59, 18.46], [-1.59, 1.59, 20.71], [0.0, 3.18, 20.71], [-0.01, 3.19, 22.89], [-1.59, 1.59, 22.89], [-1.6, 1.6, 25.07], [-0.01, 3.19, 25.09], [0.01, 3.18, 27.19], [-1.57, 1.57, 27.2], [-2.33, 2.35, 48.72], [0.13, 3.07, 48.15], [-1.62, 4.82, 46.33], [-2.32, 2.33, 44.61], [0.14, 3.05, 43.81], [-2.32, 2.33, 41.91], [0.14, 3.05, 41.1], [-1.62, 4.81, 39.34], [-2.32, 2.33, 37.59], [0.14, 3.05, 36.78], [-2.32, 2.33, 34.88], [0.15, 3.04, 34.02], [-1.69, 4.88, 32.35], [-2.45, 2.45, 30.49], [0.12, 3.06, 30.36], [-7.64, 7.65, 48.72], [-5.18, 8.38, 48.15], [-0.55, 0.57, 46.33], [-7.63, 7.64, 44.61], [-5.17, 8.36, 43.81], [-7.62, 7.63, 41.91], [-5.17, 8.36, 41.1], [-0.56, 0.57, 39.34], [-7.62, 7.63, 37.59], [-5.17, 8.36, 36.78], [-7.62, 7.63, 34.88], [-5.16, 8.35, 34.11], [-0.47, 0.47, 32.35], [-7.56, 7.57, 30.55], [-5.05, 8.24, 29.69], [-3.39, 6.59, 48.72], [-4.12, 4.13, 48.15], [-5.86, 5.88, 46.33], [-3.38, 6.57, 44.61], [-4.1, 4.11, 43.81], [-3.38, 6.57, 41.91], [-4.1, 4.11, 41.1], [-5.86, 5.87, 39.34], [-3.38, 6.57, 37.59], [-4.1, 4.11, 36.78], [-3.38, 6.57, 34.88], [-4.11, 4.12, 34.11], [-5.88, 5.89, 32.38], [-3.39, 6.57, 30.67], [-4.35, 4.36, 29.71]], "relaxed_positions_A": [[-4.78, 7.96, 7.31], [-6.37, 6.37, 7.28], [-6.37, 6.37, 9.48], [-4.78, 7.96, 9.47], [-4.78, 7.96, 11.7], [-6.37, 6.37, 11.7], [-6.37, 6.37, 13.95], [-4.78, 7.96, 13.95], [-4.78, 7.96, 16.2], [-6.37, 6.37, 16.2], [-6.37, 6.37, 18.46], [-4.78, 7.96, 18.46], [-4.78, 7.96, 20.71], [-6.37, 6.37, 20.71], [-6.35, 6.35, 22.96], [-4.77, 7.95, 22.98], [-4.76, 7.95, 25.25], [-6.35, 6.35, 25.28], [-6.47, 6.47, 27.47], [-4.85, 8.03, 27.58], [-1.59, 4.78, 7.31], [-3.18, 3.18, 7.28], [-3.18, 3.18, 9.48], [-1.59, 4.78, 9.47], [-1.59, 4.78, 11.7], [-3.18, 3.18, 11.7], [-3.18, 3.18, 13.95], [-1.59, 4.78, 13.95], [-1.59, 4.78, 16.2], [-3.18, 3.18, 16.2], [-3.18, 3.18, 18.46], [-1.59, 4.78, 18.46], [-1.59, 4.78, 20.71], [-3.18, 3.18, 20.71], [-3.2, 3.2, 22.95], [-1.61, 4.79, 22.94], [-1.61, 4.79, 25.2], [-3.19, 3.19, 25.18], [-3.08, 3.08, 27.42], [-1.56, 4.74, 27.34], [-4.78, 4.78, 7.31], [-3.18, 6.37, 7.28], [-3.18, 6.37, 9.48], [-4.78, 4.78, 9.47], [-4.78, 4.78, 11.7], [-3.18, 6.37, 11.7], [-3.18, 6.37, 13.95], [-4.78, 4.78, 13.95], [-4.78, 4.78, 16.2], [-3.18, 6.37, 16.2], [-3.18, 6.37, 18.46], [-4.78, 4.78, 18.46], [-4.78, 4.78, 20.71], [-3.18, 6.37, 20.71], [-3.19, 6.37, 22.97], [-4.78, 4.78, 22.98], [-4.77, 4.77, 25.29], [-3.2, 6.38, 25.29], [-3.12, 6.31, 27.56], [-4.7, 4.7, 27.62], [-7.96, 7.96, 7.31], [-6.37, 9.55, 7.28], [-9.55, 6.37, 9.48], [1.59, 1.59, 9.47], [1.59, 1.59, 11.7], [0.0, 0.0, 11.7], [0.0, 0.0, 13.95], [1.59, 1.59, 13.95], [1.59, 1.59, 16.2], [0.0, 0.0, 16.2], [0.0, 0.0, 18.46], [-7.96, 7.96, 18.46], [1.59, 1.59, 20.71], [-9.55, 6.37, 20.71], [-6.36, 9.54, 22.94], [-7.95, 7.95, 22.92], [-7.95, 7.95, 25.13], [-6.35, 9.54, 25.15], [-0.07, 0.07, 27.31], [1.56, 1.63, 27.24], [-1.59, 1.59, 7.31], [0.0, 3.18, 7.28], [0.0, 3.18, 9.48], [-1.59, 1.59, 9.47], [-1.59, 1.59, 11.7], [0.0, 3.18, 11.7], [0.0, 3.18, 13.95], [-1.59, 1.59, 13.95], [-1.59, 1.59, 16.2], [0.0, 3.18, 16.2], [0.0, 3.18, 18.46], [-1.59, 1.59, 18.46], [-1.59, 1.59, 20.71], [0.0, 3.18, 20.71], [-0.01, 3.19, 22.92], [-1.59, 1.59, 22.91], [-1.6, 1.6, 25.1], [-0.01, 3.19, 25.12], [0.01, 3.17, 27.24], [-1.56, 1.56, 27.23], [-2.34, 2.35, 48.81], [0.12, 3.07, 48.24], [-1.63, 4.82, 46.42], [-2.33, 2.33, 44.71], [0.13, 3.06, 43.9], [-2.33, 2.33, 42.0], [0.13, 3.06, 41.2], [-1.63, 4.82, 39.44], [-2.33, 2.33, 37.68], [0.13, 3.06, 36.87], [-2.33, 2.33, 34.97], [0.14, 3.05, 34.11], [-1.71, 4.9, 32.43], [-2.46, 2.46, 30.56], [0.11, 3.08, 30.43], [-7.65, 7.66, 48.81], [-5.19, 8.38, 48.24], [-0.56, 0.58, 46.42], [-7.64, 7.64, 44.71], [-5.18, 8.36, 43.9], [-7.64, 7.64, 42.0], [-5.18, 8.36, 41.2], [-0.57, 0.57, 39.44], [-7.64, 7.64, 37.68], [-5.18, 8.36, 36.87], [-7.64, 7.64, 34.97], [-5.17, 8.36, 34.2], [-0.47, 0.48, 32.42], [-7.58, 7.58, 30.6], [-5.07, 8.25, 29.75], [-3.41, 6.6, 48.81], [-4.13, 4.13, 48.24], [-5.87, 5.88, 46.42], [-3.39, 6.58, 44.71], [-4.12, 4.12, 43.9], [-3.39, 6.58, 42.0], [-4.12, 4.12, 41.2], [-5.88, 5.88, 39.44], [-3.39, 6.58, 37.68], [-4.12, 4.12, 36.87], [-3.39, 6.58, 34.97], [-4.12, 4.13, 34.2], [-5.89, 5.89, 32.44], [-3.4, 6.59, 30.71], [-4.35, 4.35, 29.78]], "largest_force_eV_per_A": 0.015}, "run_times": ["structure search with the learned potential PET-MAD and D3 (145 atoms): 122 s on 16 vCPUs (Intel Xeon).", "r²SCAN+rVV10 potentials and edges of a bulk crystal in our DFT code, 2 runs (2 to 5 atoms): 3 to 8 s each on 16 vCPUs (AMD EPYC).", "HSE06 band edges of a bulk crystal in our DFT code, 2 runs (2 to 5 atoms): 4 to 8 s each on 16 vCPUs (AMD EPYC).", "r²SCAN+rVV10 relaxation of a slab in our DFT code, 3 runs (45 to 145 atoms): 27 to 493 s each on 16 vCPUs (AMD EPYC).", "r²SCAN+rVV10 single point of a slab in our DFT code, 3 runs (45 to 145 atoms): 35 to 296 s each on 16 vCPUs (AMD EPYC, Intel Xeon)."]}